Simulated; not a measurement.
{"formula": "Mg4B6O12S", "space_group": "I-43m", "property": "infrared spectrum", "method": {"name": "r²SCAN, from the harmonic vibrations at Γ and the Born charges", "program": "dft", "known_error": "In our tests of r²SCAN on 200 measured infrared and Raman lines of 41 crystals, half of the frequencies were within 1.6% and nine in ten within 7%, soft ones worst, but no intensity was compared with a measurement."}, "notes": ["By symmetry, the optical modes are 3A1 + 5E, seen in Raman spectra alone; 10T2, seen in both Raman and infrared spectra; and 2A2 + 7T1, seen in neither.", "Only a few kinds of bond are examined in naming a mode's motion, so it may also stretch others.", "The lines are at their harmonic, transverse frequencies. Stability away from Γ wasn't calculated. Intensities are areas, averaged over directions and for a mole of the formula as it's written. A relative one has the largest as 100, and is null where symmetry forbids the line. Only the main shares of the kinetic energy are given.", "The remaining notes are on the crystal's structure and ground state.", "The gap in r²SCAN is typically 20 to 30% too narrow, by our tests."], "values": {"infrared_active_lines": 10, "strongest_line_cm-1": 875, "its_intensity_km_per_mol": 13285, "total_intensity_km_per_mol": 20699, "highest_polar_longitudinal_frequency_cm-1": 1157, "lines": [{"frequency_cm-1": 142, "symmetry": "T1", "relative_intensity": null, "raman_active": false, "kinetic_energy": "O 54%, Mg 39%"}, {"frequency_cm-1": 160, "symmetry": "T2", "relative_intensity": 5, "raman_active": true, "kinetic_energy": "O 67%, Mg 25%"}, {"frequency_cm-1": 212, "symmetry": "T2", "relative_intensity": 0, "raman_active": true, "kinetic_energy": "S 45%, Mg 28%, O 22%"}, {"frequency_cm-1": 294, "symmetry": "A1", "relative_intensity": null, "raman_active": true, "kinetic_energy": "Mg 55%, O 45%"}, {"frequency_cm-1": 306, "symmetry": "E", "relative_intensity": null, "raman_active": true, "kinetic_energy": "Mg 94%"}, {"frequency_cm-1": 326, "symmetry": "T2", "relative_intensity": 3, "raman_active": true, "kinetic_energy": "O 61%, Mg 33%"}, {"frequency_cm-1": 329, "symmetry": "T1", "relative_intensity": null, "raman_active": false, "kinetic_energy": "O 66%, Mg 28%"}, {"frequency_cm-1": 375, "symmetry": "T2", "relative_intensity": 5, "raman_active": true, "kinetic_energy": "Mg 52%, S 39%"}, {"frequency_cm-1": 407, "symmetry": "E", "relative_intensity": null, "raman_active": true, "kinetic_energy": "O 90%"}, {"frequency_cm-1": 421, "symmetry": "A1", "relative_intensity": null, "raman_active": true, "kinetic_energy": "O 61%, Mg 39%"}, {"frequency_cm-1": 423, "symmetry": "A2", "relative_intensity": null, "raman_active": false, "kinetic_energy": "O 57%, B 43%"}, {"frequency_cm-1": 487, "symmetry": "T2", "relative_intensity": 3, "raman_active": true, "kinetic_energy": "O 65%, Mg 26%"}, {"frequency_cm-1": 490, "symmetry": "T1", "relative_intensity": null, "raman_active": false, "kinetic_energy": "O 55%, Mg 27%, B 18%"}, {"frequency_cm-1": 636, "symmetry": "T2", "relative_intensity": 4, "raman_active": true, "kinetic_energy": "O 73%, B 19%"}, {"frequency_cm-1": 681, "symmetry": "T1", "relative_intensity": null, "raman_active": false, "kinetic_energy": "O 52%, B 42%"}, {"frequency_cm-1": 688, "symmetry": "A1", "relative_intensity": null, "raman_active": true, "kinetic_energy": "O 94%"}, {"frequency_cm-1": 713, "symmetry": "T2", "relative_intensity": 18, "raman_active": true, "kinetic_energy": "O 68%, B 28%"}, {"frequency_cm-1": 721, "symmetry": "E", "relative_intensity": null, "raman_active": true, "kinetic_energy": "O 93%"}, {"frequency_cm-1": 802, "symmetry": "T1", "relative_intensity": null, "raman_active": false, "kinetic_energy": "O 66%, B 33%"}, {"frequency_cm-1": 827, "symmetry": "E", "relative_intensity": null, "raman_active": true, "kinetic_energy": "O 54%, B 46%"}, {"frequency_cm-1": 848, "symmetry": "A2", "relative_intensity": null, "raman_active": false, "kinetic_energy": "B 57%, O 43%", "motion": "stretches B–O"}, {"frequency_cm-1": 875, "symmetry": "T2", "relative_intensity": 100, "raman_active": true, "kinetic_energy": "O 52%, B 48%", "motion": "stretches B–O"}, {"frequency_cm-1": 896, "symmetry": "T1", "relative_intensity": null, "raman_active": false, "kinetic_energy": "O 55%, B 45%", "motion": "stretches B–O"}, {"frequency_cm-1": 1019, "symmetry": "T2", "relative_intensity": 2, "raman_active": true, "kinetic_energy": "B 85%", "motion": "stretches B–O"}, {"frequency_cm-1": 1062, "symmetry": "T2", "relative_intensity": 14, "raman_active": true, "kinetic_energy": "B 82%, O 18%", "motion": "stretches B–O"}, {"frequency_cm-1": 1093, "symmetry": "E", "relative_intensity": null, "raman_active": true, "kinetic_energy": "O 56%, B 44%", "motion": "stretches B–O"}, {"frequency_cm-1": 1099, "symmetry": "T1", "relative_intensity": null, "raman_active": false, "kinetic_energy": "O 51%, B 48%", "motion": "stretches B–O"}]}, "structure": {"cell": {"a": 7.682}, "sites": [["Mg", "8c", 0.1803, 0.1803, 0.1803], ["B", "12d", 0.25, 0.5, 0], ["O", "24g", 0.1451, 0.1451, 0.4303], ["S", "2a", 0, 0, 0]], "relaxed_in": "r²SCAN", "starting_structure": "a guess, made by putting other elements into another crystal's structure, and relaxing or resizing it with learned potentials"}, "ground_state": {"method": "r²SCAN", "program": "dft", "energy_above_hull_meV_per_atom": 0, "magnetic_order": "none"}, "notes_on_the_results": {"notes": ["The Born charges, as means over directions and each element's atoms, are 1.99 for Mg, 2.55 for B, −1.81 for O and −1.50 for S. A line's dipole needn't follow from the mean Born charges, since their principal values run from −2.65 to −1.25 for O. A flat surface's strongest phonon polariton, at which the permittivity is −1, lies at 1114 cm⁻¹, and most of its motion is that of lines of higher frequency than the one at 875 cm⁻¹."]}, "run_times": {"this_property": ["r²SCAN DFPT Γ-point phonons, permittivity and Born charges with their ground state (23 atoms, 4×4×4 k-mesh, further k-points of its own for the field's response): 24 s on 16 vCPUs (AMD EPYC)."]}}